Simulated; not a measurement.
{"series": "Grain boundaries in C (diamond): the misorientation of the (310) twin, on other planes through [001]", "what_changes": "the plane's inclination to (310)", "about": "These values are gathered from the members' own records, and the series may have further members that aren't given here. A pair of members is compared in the methods that have both. The methods disagree on it if two put it in opposite orders, each by more than any stated margin, and it's otherwise too close to tell if one is within that margin. Signs are counted likewise. A percentage is null where the mean size is within the margin. Agreement between methods doesn't show that they're right.", "quantities": [{"quantity": "the boundary's energy, in J/m²", "methods_and_checks": [{"for": ["0°, Σ5 (310)[001] symmetric tilt boundary", "45°, Σ5 (210)[001] symmetric tilt boundary"], "about": "DFT at 0 K in the DFT code, on the lowest form that a search with potentials found, but for any that was set aside. r²SCAN relaxed it, and HSE06 and PBEsol are single points, scaled to their own bulk volumes. The parted faces keep the boundary's repeat, or a small multiple of it, with no larger reconstruction, and may keep part of the boundary. A larger repeat or a further search may find a weaker cut. Our energies of semiconductors' boundaries have no lab check, as we found no usable measurement in Si or Ge."}, {"for": ["18.4°, Σ5 (430)/(100)[001] asymmetric tilt boundary"], "about": "DFT at 0 K in the DFT code, on the lowest form that a search with potentials found, but for any that was set aside. r²SCAN relaxed it, and HSE06 and PBEsol are single points, scaled to their own bulk volumes. The parted faces keep the boundary's repeat, with no larger reconstruction, and may keep part of the boundary. A larger repeat or a further search may find a weaker cut. Our energies of semiconductors' boundaries have no lab check, as we found no usable measurement in Si or Ge."}], "members": [{"member": "0°, Σ5 (310)[001] symmetric tilt boundary", "r²SCAN": 2.683, "HSE06": 2.719, "PBEsol": 2.55}, {"member": "18.4°, Σ5 (430)/(100)[001] asymmetric tilt boundary", "r²SCAN": 2.986, "HSE06": 3.024, "PBEsol": 2.835}, {"member": "45°, Σ5 (210)[001] symmetric tilt boundary", "r²SCAN": 2.876, "HSE06": 2.916, "PBEsol": 2.731}], "agreement": {"margin": 0.02, "all methods": {"on_each_member's_sign": {"agree": 3, "disagree": 0}, "on_each_pair's_order": {"agree": 3, "disagree": 0}}, "HSE06 against r²SCAN": {"on_each_member's_sign": {"agree": 3, "disagree": 0}, "on_each_pair's_order": {"agree": 3, "disagree": 0}, "mean_difference": 0.038, "mean_absolute_difference_as_percent_of_the_mean_size": 1.3, "mean_absolute_difference_in_changes_between_members_as_percent_of_their_mean_size": 1.3}, "PBEsol against r²SCAN": {"on_each_member's_sign": {"agree": 3, "disagree": 0}, "on_each_pair's_order": {"agree": 3, "disagree": 0}, "mean_difference": -0.143, "mean_absolute_difference_as_percent_of_the_mean_size": 5.0, "mean_absolute_difference_in_changes_between_members_as_percent_of_their_mean_size": 5.9}}}, {"quantity": "the work of separation, in J/m²", "methods_and_checks": [{"for": ["0°, Σ5 (310)[001] symmetric tilt boundary", "45°, Σ5 (210)[001] symmetric tilt boundary"], "about": "DFT at 0 K in the DFT code, on the lowest form that a search with potentials found, but for any that was set aside. r²SCAN relaxed it, and HSE06 and PBEsol are single points, scaled to their own bulk volumes. The parted faces keep the boundary's repeat, or a small multiple of it, with no larger reconstruction, and may keep part of the boundary. A larger repeat or a further search may find a weaker cut. Our energies of semiconductors' boundaries have no lab check, as we found no usable measurement in Si or Ge."}, {"for": ["18.4°, Σ5 (430)/(100)[001] asymmetric tilt boundary"], "about": "DFT at 0 K in the DFT code, on the lowest form that a search with potentials found, but for any that was set aside. r²SCAN relaxed it, and HSE06 and PBEsol are single points, scaled to their own bulk volumes. The parted faces keep the boundary's repeat, with no larger reconstruction, and may keep part of the boundary. A larger repeat or a further search may find a weaker cut. Our energies of semiconductors' boundaries have no lab check, as we found no usable measurement in Si or Ge."}], "members": [{"member": "0°, Σ5 (310)[001] symmetric tilt boundary", "r²SCAN": 6.98, "HSE06": 7.41, "PBEsol": 7.13}, {"member": "18.4°, Σ5 (430)/(100)[001] asymmetric tilt boundary", "r²SCAN": 8.13, "HSE06": 8.64, "PBEsol": 8.44}, {"member": "45°, Σ5 (210)[001] symmetric tilt boundary", "r²SCAN": 7.84, "HSE06": 8.48, "PBEsol": 8.46}], "agreement": {"margin": 0.04, "all methods": {"on_each_member's_sign": {"agree": 3, "disagree": 0}, "on_each_pair's_order": {"agree": 2, "disagree": 0, "too_close_to_tell": 1}}, "HSE06 against r²SCAN": {"on_each_member's_sign": {"agree": 3, "disagree": 0}, "on_each_pair's_order": {"agree": 3, "disagree": 0}, "mean_difference": 0.527, "mean_absolute_difference_as_percent_of_the_mean_size": 6.9, "mean_absolute_difference_in_changes_between_members_as_percent_of_their_mean_size": 18.3}, "PBEsol against r²SCAN": {"on_each_member's_sign": {"agree": 3, "disagree": 0}, "on_each_pair's_order": {"agree": 2, "disagree": 0, "too_close_to_tell": 1}, "mean_difference": 0.36, "mean_absolute_difference_as_percent_of_the_mean_size": 4.7, "mean_absolute_difference_in_changes_between_members_as_percent_of_their_mean_size": 40.9}}}, {"quantity": "the excess volume, in Å³/Å²", "methods_and_checks": [{"for": ["0°, Σ5 (310)[001] symmetric tilt boundary", "45°, Σ5 (210)[001] symmetric tilt boundary"], "about": "DFT at 0 K in the DFT code, on the lowest form that a search with potentials found, but for any that was set aside. r²SCAN relaxed it, and HSE06 and PBEsol are single points, scaled to their own bulk volumes. The parted faces keep the boundary's repeat, or a small multiple of it, with no larger reconstruction, and may keep part of the boundary. A larger repeat or a further search may find a weaker cut. Our energies of semiconductors' boundaries have no lab check, as we found no usable measurement in Si or Ge."}, {"for": ["18.4°, Σ5 (430)/(100)[001] asymmetric tilt boundary"], "about": "DFT at 0 K in the DFT code, on the lowest form that a search with potentials found, but for any that was set aside. r²SCAN relaxed it, and HSE06 and PBEsol are single points, scaled to their own bulk volumes. The parted faces keep the boundary's repeat, with no larger reconstruction, and may keep part of the boundary. A larger repeat or a further search may find a weaker cut. Our energies of semiconductors' boundaries have no lab check, as we found no usable measurement in Si or Ge."}], "members": [{"member": "0°, Σ5 (310)[001] symmetric tilt boundary", "r²SCAN": 0.13}, {"member": "18.4°, Σ5 (430)/(100)[001] asymmetric tilt boundary", "r²SCAN": 0.11}, {"member": "45°, Σ5 (210)[001] symmetric tilt boundary", "r²SCAN": 0.06}]}]}